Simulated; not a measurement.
{"formula": "Zr3V2Ga6", "space_group": "Pmmn", "property": "plasma frequency and Fermi velocity", "method": {"name": "r²SCAN", "program": "The DFT code and BoltzTraP2 26.3.1", "known_error": "In our tests on 28 metals, its plasma frequencies missed the measured ones by 13% in the median and were mostly too high, most of all in the magnets Fe and FeSn, at 1.7 and 2.6 times the measured."}, "notes": ["BoltzTraP2 interpolated the bands from 436 irreducible k-points. The sums over the Fermi surface are at 300 K, without spin–orbit coupling. The plasma frequency is Drude's, unscreened. All electrons are taken to have one mean free path λ, which isn't calculated. Correlations that make electrons heavier are left out.", "These are the figures of the magnetic order that is given, and can change much with that order."], "caution": "The crystal's structure or ground state is in some doubt; see the notes after the results.", "values": {"plasma_frequency_eV": 2.43, "rms_fermi_velocity_1e5_m_per_s": 3.16, "resistivity_times_mean_free_path_1e-16_ohm_m2": 28.0, "lowest_plasma_frequency_eV": 1.58, "highest_plasma_frequency_eV": 3.21, "resistivity_times_mean_free_path_along_best_axis_1e-16_ohm_m2": 17.0, "resistivity_times_mean_free_path_along_worst_axis_1e-16_ohm_m2": 58.5}, "structure": {"origin_choice": 2, "cell": {"a": 5.448, "b": 8.868, "c": 7.799}, "sites": [["Zr", "2a", 0.25, 0.25, 0.2262], ["Zr", "4e", 0.25, 0.529, 0.6468], ["V", "4c", 0, 0, 0], ["Ga", "2a", 0.25, 0.25, 0.8688], ["Ga", "2b", 0.25, 0.75, 0.9281], ["Ga", "4e", 0.25, 0.5605, 0.273], ["Ga", "4f", 0.0097, 0.25, 0.5468]], "relaxed_in": "r²SCAN", "starting_structure": "a guess, made by putting other elements into another crystal's structure, and relaxing or resizing it with learned potentials"}, "ground_state": {"method": "r²SCAN", "program": "dft", "energy_above_hull_meV_per_atom": 15, "magnetic_order": "antiferromagnetic"}, "notes_on_the_results": {"notes": ["The plasma frequency is 3.21 eV along a, 2.21 along b and 1.58 along c, with a root mean square of 2.43. On their own k-mesh, these sums have 0.39 states per eV and atom at the Fermi level.", "The resistivity times λ is 17.0 × 10⁻¹⁶ Ω m² along a, 32.1 along b and 58.5 along c, with a harmonic mean of 28.0.", "The remaining notes are on the crystal's structure and ground state.", "Only some starts reach its moments, and DFT often gives such a metal moments that the real one lacks, so this one's may not be real."]}, "run_times": {"this_property": ["r²SCAN single point with band energies, 5 runs (22 atoms, 240 k-points, spin-polarised): from 70 s (bands at 66 k-points) to 3.6 min (bands at 436 k-points) on 16 vCPUs, summing to 12 min.", "BoltzTraP2, band interpolation and Boltzmann transport, 3 runs (22 atoms): from 4 s (14 bands, 66 irreducible k-points) to 6 s (16 bands, 436 irreducible k-points) on 4 vCPUs (AMD EPYC), summing to 14 s.", "Together these used 3.1 vCPU-hours."]}}